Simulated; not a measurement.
{"formula": "La2NiGe", "space_group": "Pnma", "property": "Bader charges", "method": {"name": "r²SCAN, with Bader's analysis of the density", "program": "our DFT code", "known_error": "In our tests on over 100 crystals, our DFT code's and VASP's mean charges of an element differed by 0.01 e in the median, and by about 0.3 e at most, in perchlorates, where our DFT code's match a calculation with all the electrons."}, "notes": ["A Bader charge is not an oxidation state: in a salt it's usually smaller, and in an alloy it also counts how the atoms share the space.", "Our own script averages the atoms' charges, and gives any maximum of the density on a bond between two like atoms of a non-metal or metalloid to those atoms.", "Electrons between the atoms, as in an electride, count as an atom's unless the density has a maximum there."], "values": {"mean_charges_e": {"La": 1.26, "Ni": -0.86, "Ge": -1.65}, "mean_basin_volumes_Å3": {"La": 25.1, "Ni": 18.4, "Ge": 32.7}}, "structure": {"cell": {"a": 8.099, "b": 4.447, "c": 11.254}, "sites": [["La", "4c", 0.0454, 0.25, 0.2027], ["La", "4c", 0.2951, 0.25, 0.9575], ["Ni", "4c", 0.4213, 0.25, 0.5264], ["Ge", "4c", 0.172, 0.25, 0.6622]], "relaxed_in": "r²SCAN", "starting_structure": "a guess, made by putting other elements into another crystal's structure, and relaxing or resizing it with learned potentials"}, "ground_state": {"method": "r²SCAN", "program": "our DFT code", "energy_above_hull_meV_per_atom": 1, "magnetic_order": "none"}, "run_times": {"this_property": ["Our DFT code, r²SCAN single point with Bader charges (16 atoms, 240 k-points): 33 s on 16 vCPUs (AMD EPYC)."]}}